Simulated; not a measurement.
{"formula": "AsTe", "space_group": "P-3m1", "property": "orbital make-up of the electronic states", "method": {"name": "r²SCAN+rVV10, with Löwdin's projections of the states", "program": "our DFT code", "known_error": "In our tests on 61 crystals, our DFT code and VASP agreed within 0.05 eV on a centre and 1 point on a share nine times in ten, but another choice of orbitals often changes a share by 10 to 60% of itself, and typically moves a centre by 0.1 eV, or by 0.3 for an early metal's d and 0.7 for a metal's p."}, "notes": ["Our DFT code projects the states on free atoms' orbitals, made orthogonal by Löwdin's method, and our own script averages over energy, so counts and shares are approximate.", "A shell's centre is the mean energy of the middle 80% of its filled states, over all its element's atoms, and its marks are the means around their 10% and 90% points. Its count includes its share of the bonds, so a formally empty shell has one too.", "Energies are from the Fermi level, and states are counted down to −17 eV. A shell may have gaps between its marks, so its centre is a mean and needn't be a level. Weight in a distant band can pull a mark far out, and the centre too.", "Densities of states are of both spins, and are converged to about 5%, except beside narrow peaks and in dips. Those at the Fermi level are averaged over about 0.1 eV, so beside a steep edge they take in its tail.", "The rest of the states lies in shells that aren't named, such as most elements' outer s, or in no orbital, as between the atoms.", "These states are calculated without spin–orbit coupling, which would split Te 5p."], "values": {"filled_shells": {"As 4s": {"electrons_per_atom": 1.9, "centre_eV": -11.15, "lower_mark_eV": -14.0, "upper_mark_eV": -4.0}, "As 4p": {"electrons_per_atom": 3.1, "centre_eV": -4.34, "lower_mark_eV": -9.6, "upper_mark_eV": -1.9}, "Te 5s": {"electrons_per_atom": 1.9, "centre_eV": -11.62, "lower_mark_eV": -13.9, "upper_mark_eV": -7.0}, "Te 5p": {"electrons_per_atom": 4.1, "centre_eV": -3.29, "lower_mark_eV": -7.3, "upper_mark_eV": -1.1}}, "states_at_the_fermi_level_per_eV_per_atom": 0.043, "mean_states_per_eV_per_atom_in_ranges_from_the_fermi_level": {"−1.5 to 0 eV": 0.41, "−0.3 to 0 eV": 0.041, "0 to 0.3 eV": 0.12, "0 to 1.5 eV": 0.58}, "shares_at_the_fermi_level_percent": {"As 4p": 54, "Te 5p": 33, "As 4s": 5, "Te 5s": 5, "the rest": 3}, "states_at_the_fermi_level_per_eV_per_atom_of_its_element": {"As 4s": 0.005, "As 4p": 0.046, "Te 5s": 0.004, "Te 5p": 0.029}}, "structure": {"cell": {"a": 4.015, "c": 22.981}, "sites": [["As", "2c", 0, 0, 0.1373], ["As", "2d", "1/3", "2/3", 0.2993], ["As", "2d", "1/3", "2/3", 0.5265], ["Te", "2c", 0, 0, 0.369], ["Te", "2d", "1/3", "2/3", 0.0676], ["Te", "2d", "1/3", "2/3", 0.7819]], "relaxed_in": "r²SCAN+rVV10", "starting_structure": "a guess, made by putting other elements into another crystal's structure, and relaxing or resizing it with learned potentials"}, "ground_state": {"method": "r²SCAN+rVV10", "program": "our DFT code", "energy_above_hull_meV_per_atom": 37, "magnetic_order": "none"}, "notes_on_the_results": {"notes": ["Within 1.5 eV of the Fermi level the density of states, per eV and atom and averaged over about 0.1 eV, is highest (0.83) at −1.20 eV. It stays above half of that from −2.12 to −0.73 eV. Within 1.5 eV of the Fermi level it is lowest (0.033) at −0.10 eV."]}, "run_times": {"this_property": ["Our DFT code, r²SCAN+rVV10 single point with density of states (12 atoms, 300 k-points, 1,083-point k-mesh for the density of states): 23 s on 16 vCPUs (AMD EPYC)."]}}